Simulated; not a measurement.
{"formula": "YHf4S8", "space_group": "R-3m", "property": "Bader charges", "method": {"name": "r²SCAN, with Bader's analysis of the density", "program": "our DFT code", "known_error": "In our tests on over 100 crystals, our DFT code's and VASP's mean charges of an element differed by 0.01 e in the median, and by about 0.3 e at most, in perchlorates, where our DFT code's match a calculation with all the electrons."}, "notes": ["Sites are numbered by element in the order of the structure's list, and are given only where an element's atoms differ by 0.05 e or more.", "A Bader charge is not an oxidation state: in a salt it's usually smaller, and in an alloy it also counts how the atoms share the space.", "Our own script averages the atoms' charges, and gives any maximum of the density on a bond between two like atoms of a non-metal or metalloid to those atoms.", "Electrons between the atoms, as in an electride, count as an atom's unless the density has a maximum there.", "The values leave out spin–orbit coupling."], "values": {"mean_charges_e": {"Y": 1.95, "Hf": 2.07, "S": -1.28}, "charges_of_unlike_sites_e": {"Hf1": 2.02, "Hf2": 2.09, "S1": -1.18, "S2": -1.31}, "mean_basin_volumes_Å3": {"Y": 14.6, "Hf": 12.6, "S": 27.8}}, "structure": {"cell": {"a": 7.211, "c": 19.144}, "sites": [["Y", "3a", 0, 0, 0], ["Hf", "3b", 0, 0, 0.5], ["Hf", "9d", 0.5, 0, 0.5], ["S", "6c", 0, 0, 0.2424], ["S", "18h", 0.164, 0.836, 0.5789]], "relaxed_in": "r²SCAN", "starting_structure": "a guess, made by putting other elements into another crystal's structure, and relaxing or resizing it with learned potentials"}, "ground_state": {"method": "r²SCAN", "program": "our DFT code", "energy_above_hull_meV_per_atom": 0, "magnetic_order": "none"}, "run_times": {"this_property": ["Our DFT code, r²SCAN single point with Bader charges (13 atoms, 7×7×7 k-mesh): 31 s on 4 vCPUs (AMD EPYC)."]}}